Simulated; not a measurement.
{"formula": "MoAt3", "space_group": "P6_3/mcm", "property": "effective masses", "method": {"name": "r²SCAN+rVV10 without spin–orbit coupling or phonons, as the bare bands' conductivity masses, averaged over each edge's carriers at 300 K", "program": "The DFT code and BoltzTraP2 26.3.1", "known_error": "We have no test on magnets, whose masses depend strongly on the functional."}, "notes": ["A carrier's mass is the harmonic mean over directions.", "The distance to the next band is the least at one k-point, among the states within 0.1 eV of the edge.", "The masses are averaged over magnetic domains.", "Spin–orbit coupling splits a degenerate valence top, and can make the holes' density-of-states mass lighter.", "The moments are held in their order, which a real crystal may have lost at 300 K. Another order, even of nearly the same energy, can halve or double a heavy mass.", "The remaining notes are on the crystal's structure and ground state.", "Nearly all the compounds of At from which the hull is built are copies of like elements' compounds, so a missing competing phase is likelier than usual.", "Spin–orbit coupling, left out unless a result names it, is strong in At. In our r²SCAN tests it raised four astatides' formation energies by 0.2 eV per At atom, lowered KAtF₄'s by as much, and narrowed the astatides' gaps by up to 0.9 eV.", "Without a U, the gap in r²SCAN+rVV10 of a compound with moments on an open d shell can be several times too narrow.", "With spin–orbit coupling a gap in r²SCAN+rVV10 is usually too narrow, so it needn't be nearer the real one than the gap without.", "r²SCAN+rVV10 can choose the wrong magnetic order, or give one to a crystal that really has none."], "caution": "Some of these results are doubtful; see the notes after them.", "structure": {"cell": {"a": 7.31, "c": 6.687}, "sites": [["Mo", "2b", 0, 0, 0], ["At", "6g", 0.3229, 0, 0.25]], "relaxed_in": "r²SCAN+rVV10", "starting_structure": "a guess, made by putting other elements into another crystal's structure, with its cell estimated from like compounds, by learned potentials and a fit to DFT's volumes"}, "values": {"electron_mass_mₑ": 1.0, "electron_masses_by_direction_mₑ": {"in the ab plane": 1.8, "along c": 0.56}, "electron_density_of_states_mass_mₑ": 1.3, "effective_density_of_conduction_states_at_300_K_per_cm3": 3.7e+19, "distance_to_the_next_conduction_band_of_its_spin_eV": 0.0, "hole_mass_mₑ": 2.0, "hole_masses_by_direction_mₑ": {"in the ab plane": 3.4, "along c": 1.1}, "hole_density_of_states_mass_mₑ": 5.4, "effective_density_of_valence_states_at_300_K_per_cm3": 3.2e+20, "distance_to_the_next_valence_band_of_its_spin_eV": 0.0}, "ground_state": {"method": "r²SCAN+rVV10", "program": "dft", "energy_above_hull_meV_per_atom": 33, "magnetic_order": "antiferromagnetic"}, "notes_on_the_results": {"notes": ["Spin–orbit coupling, which is left out, takes much of r²SCAN+rVV10's gap, so the real masses may be far from these, and even several times lighter.", "Two bands of one spin meet at the valence top, to within 5 meV.", "HSE06 puts a band edge in another valley, so the masses may differ from these.", "The magnetic cell is twice as large as the crystal's primitive cell. That folds the bands, so the next band can be the same one, brought from another wavevector.", "The remaining notes are on the crystal's structure and ground state.", "The ground state's band edges weren't searched for again with spin–orbit coupling, so its gap with that may be too wide."]}, "run_times": {"this_property": ["r²SCAN+rVV10 single point with band energies, 7 runs (16 atoms, 64 k-points, spin-polarised): from 21 s (bands at 1 k-point) to 6.7 min (bands at 320 k-points) on 16 vCPUs, summing to 24 min.", "BoltzTraP2, band interpolation and Boltzmann transport (16 atoms, 28 bands, 422 irreducible k-points): 18 s on 4 vCPUs (AMD EPYC).", "Together these used 6.3 vCPU-hours."]}}